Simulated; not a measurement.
{"formula": "Rb4Ga2S5", "space_group": "P-1", "property": "effective masses", "method": {"name": "r²SCAN+rVV10 without spin–orbit coupling or phonons, as the bare bands' conductivity masses, averaged over each edge's carriers at 300 K", "program": "The DFT code and BoltzTraP2 26.3.1", "known_error": "We have no test on bands as narrow as its holes', whose masses depend strongly on the functional, and whose real carriers often hop as small polarons, while in our tests the electrons' masses of 12 semiconductors were 8% off HSE06's."}, "notes": ["A carrier's mass is the harmonic mean over directions.", "The distance to the next band is the least at one k-point, among the states within 0.1 eV of the edge.", "The remaining notes are on the crystal's structure and ground state.", "The gap in r²SCAN+rVV10 is typically 20 to 30% too narrow, by our tests."], "structure": {"cell": {"a": 7.343, "b": 9.133, "c": 10.433, "alpha": 73.46, "beta": 70, "gamma": 84.22}, "sites": [["Rb", "2i", 0.0025, 0.2864, 0.4099], ["Rb", "2i", 0.046, 0.6848, 0.0455], ["Rb", "2i", 0.2762, 0.9688, 0.1571], ["Rb", "2i", 0.3718, 0.3257, 0.5941], ["Ga", "2i", 0.382, 0.9148, 0.6632], ["Ga", "2i", 0.4653, 0.4898, 0.1582], ["S", "2i", 0.2249, 0.017, 0.8385], ["S", "2i", 0.2467, 0.5999, 0.3104], ["S", "2i", 0.2974, 0.0123, 0.4578], ["S", "2i", 0.3279, 0.6513, 0.7289], ["S", "2i", 0.3433, 0.3497, 0.0529]], "relaxed_in": "r²SCAN+rVV10", "starting_structure": "a guess, made by putting other elements into another crystal's structure, and relaxing or resizing it with learned potentials"}, "values": {"electron_mass_mₑ": 0.36, "electron_masses_by_direction_mₑ": {"at 7° from the normal to the ab plane": 0.32, "at 7° from [1−10]": 0.36, "at 9° from [110]": 0.41}, "electron_density_of_states_mass_mₑ": 0.35, "effective_density_of_conduction_states_at_300_K_per_cm3": 5.2e+18, "conduction_bottom_at": "Γ", "distance_to_the_next_conduction_band_eV": 0.44, "hole_mass_mₑ": 7.7, "hole_masses_by_direction_mₑ": {"at 8° from [10−1]": 3.7, "at 15° from [101]": 11, "at 7° from the normal to the ac plane": 47}, "hole_density_of_states_mass_mₑ": 7.2, "effective_density_of_valence_states_at_300_K_per_cm3": 4.8e+20, "valence_top_at": "Γ", "distance_to_the_next_valence_band_eV": 0.04}, "ground_state": {"method": "r²SCAN+rVV10", "program": "dft", "energy_above_hull_meV_per_atom": 4, "magnetic_order": "none"}, "run_times": {"this_property": ["r²SCAN+rVV10 single point with band energies, 7 runs (22 atoms, 18 k-points): from 9 s (bands at 1 k-point) to 95 s (bands at 320 k-points) on 16 vCPUs, summing to 5.5 min.", "BoltzTraP2, band interpolation and Boltzmann transport (22 atoms, 9 bands, 666 irreducible k-points): 26 s on 4 vCPUs (Intel Xeon).", "Together these used 90 vCPU-minutes."]}}